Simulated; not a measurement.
{"formula": "KScCl4", "space_group": "Pbcn", "property": "orbital make-up of the electronic states", "method": {"name": "r²SCAN+rVV10, with Löwdin's projections of the states", "program": "our DFT code", "known_error": "In our tests on 61 crystals, our DFT code and VASP agreed within 0.05 eV on a centre and 1 point on a share nine times in ten, but another choice of orbitals often changes a share by 10 to 60% of itself, and typically moves a centre by 0.1 eV, or by 0.3 for an early metal's d and 0.7 for a metal's p."}, "notes": ["Our DFT code projects the states on free atoms' orbitals, made orthogonal by Löwdin's method, and our own script averages over energy, so counts and shares are approximate.", "A shell's centre is the mean energy of the middle 80% of its filled states, over all its element's atoms, and its marks are the means around their 10% and 90% points. Its count includes its share of the bonds, so a formally empty shell has one too.", "Energies are from the valence-band top, and states are counted down to −17 eV. A shell may have gaps between its marks, so its centre is a mean and needn't be a level. Weight in a distant band can pull a mark far out, and the centre too.", "The shares of the highest filled and the lowest empty state are means over any states that are degenerate with them. Those within 0.3 eV can differ, since a flatter band nearby can outweigh that state.", "The rest of the states lies in shells that aren't named, such as most elements' outer s, or in no orbital, as between the atoms. Most metals' empty p shells aren't projected on, so their neighbours' counts and shares take in part of that weight.", "The d shell of Sc is wide enough to take in part of the neighbours' states, so its weight in the filled states can be too high.", "The remaining notes are on the crystal's structure and ground state.", "The gap of a halide in r²SCAN+rVV10 is typically 25 to 35% too narrow, by our tests."], "values": {"filled_shells": {"K 3p": {"electrons_per_atom": 6.0, "centre_eV": -10.9, "lower_mark_eV": -11.0, "upper_mark_eV": -10.8}, "Sc 3d": {"electrons_per_atom": 1.5, "centre_eV": null, "lower_mark_eV": null, "upper_mark_eV": -0.8}, "Cl 3p": {"electrons_per_atom": 5.5, "centre_eV": -1.21, "lower_mark_eV": -2.5, "upper_mark_eV": -0.2}}, "shares_within_0.3_eV_of_the_valence_band_top_percent": {"Cl 3p": 98, "Sc 3d": 1, "the rest": 1}, "shares_within_0.3_eV_of_the_conduction_band_bottom_percent": {"Sc 3d": 87, "Cl 3p": 9, "the rest": 4}, "shares_of_the_highest_filled_state_percent": {"Cl 3p": 99, "the rest": 1}, "shares_of_the_lowest_empty_state_percent": {"Sc 3d": 88, "Cl 3p": 7, "the rest": 5}}, "structure": {"cell": {"a": 6.777, "b": 16.416, "c": 6.412}, "sites": [["K", "4c", 0, 0.1748, 0.25], ["Sc", "4c", 0, 0.433, 0.25], ["Cl", "8d", 0.2037, 0.4538, 0.5737], ["Cl", "8d", 0.2278, 0.3317, 0.1285]], "relaxed_in": "r²SCAN+rVV10", "starting_structure": "a guess, made by putting other elements into another crystal's structure, and relaxing or resizing it with learned potentials"}, "ground_state": {"method": "r²SCAN+rVV10", "program": "our DFT code", "energy_above_hull_meV_per_atom": 15, "magnetic_order": "none"}, "notes_on_the_results": {"notes": ["Part of Sc 3d lies far down, among the s bands, which pull its lower mark down to −10.4 eV, and can pull its centre too, which comes out at −2.31 eV, so neither is given as a value.", "The highest energy at which K 3p holds most of the states is −10.82 eV, and the next band begins 7.80 eV above that."]}, "run_times": {"this_property": ["Our DFT code, r²SCAN+rVV10 single point with density of states (24 atoms, 48 k-points, 288-point k-mesh for the density of states): 1.8 min on 16 vCPUs (Intel Xeon)."]}}